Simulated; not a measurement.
{"title": "Ga(CH₃)₃(g) → Ga(CH₃)₂* + CH₃*, at an adatom and the nearest rest atom (bare Al and bare Al) on AlN(0001)-2×2 with Al adatoms", "sort": "dissociative adsorption", "series": [{"series": "dissociative adsorption, as the crystal changes (reaction: Ga(CH₃)₃(g) → Ga(CH₃)₂* + CH₃*; face: (0001)-2×2 with metal adatoms; cover of the other sites: none; site: an adatom and the nearest rest atom)", "what_changes": "the crystal", "here": "AlN, at an adatom and the nearest rest atom (bare Al and bare Al)"}, {"series": "dissociative adsorption, as the reaction changes (crystal: AlN; face: (0001)-2×2 with metal adatoms; cover of the other sites: none; at an adatom and the nearest rest atom (bare Al and bare Al))", "what_changes": "the reaction", "here": "Ga(CH₃)₃(g) → Ga(CH₃)₂* + CH₃*"}, {"series": "dissociative adsorption, as the face changes (reaction: Ga(CH₃)₃(g) → Ga(CH₃)₂* + CH₃*; crystal: AlN; cover of the other sites: none)", "what_changes": "the face", "here": "(0001)-2×2 with metal adatoms, at an adatom and the nearest rest atom (bare Al and bare Al)"}], "method": "The structures were to be converged with r²SCAN+rVV10 on a slab, in VASP 6.6.1, after any search for them with a learned potential.", "no_result": "The search with the potential found no path. Nor did the potential find a product that holds together.", "run_times": ["relaxations with the learned potential PET-MAD and D3(BJ) (120 atoms): 44 s on 8 vCPUs (AMD EPYC).", "search for the step's paths with the learned potential PET-MAD and D3(BJ) (133 atoms): 4,966 s on 16 vCPUs (Intel Xeon).", "search for the lowest product with the learned potential PET-MAD and D3(BJ) (133 atoms): 324 s on 16 vCPUs (Intel Xeon).", "r²SCAN+rVV10 relaxation in VASP, with the learned potential PET-MAD choosing the steps (120 atoms): 637 s on 32 vCPUs (Intel Xeon).", "r²SCAN+rVV10 single point in VASP, after a rough start in RPBE (120 atoms): 485 s on 32 vCPUs (AMD EPYC).", "r²SCAN+rVV10 relaxation of a molecule in VASP, with the learned potential PET-MAD choosing the steps (13 atoms): 2,818 s on 8 vCPUs (AMD EPYC).", "r²SCAN+rVV10 single point of a molecule in VASP, after a rough start in RPBE (13 atoms): 246 s on 8 vCPUs (AMD EPYC)."]}